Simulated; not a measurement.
{"formula": "Zr8Cu3Zn", "space_group": "P4/mmm", "property": "plasma frequency and Fermi velocity", "method": {"name": "r²SCAN", "program": "The DFT code and BoltzTraP2 26.3.1", "known_error": "In our tests on 28 metals, its plasma frequencies missed the measured ones by 13% in the median and were mostly too high, most of all in the magnets Fe and FeSn, at 1.7 and 2.6 times the measured."}, "notes": ["BoltzTraP2 interpolated the bands from 583 irreducible k-points. The sums over the Fermi surface are at 300 K, without spin–orbit coupling. The plasma frequency is Drude's, unscreened. All electrons are taken to have one mean free path λ, which isn't calculated. Correlations that make electrons heavier are left out."], "values": {"plasma_frequency_eV": 3.41, "rms_fermi_velocity_1e5_m_per_s": 3.58, "resistivity_times_mean_free_path_1e-16_ohm_m2": 16.3, "lowest_plasma_frequency_eV": 2.7, "highest_plasma_frequency_eV": 3.72, "resistivity_times_mean_free_path_along_best_axis_1e-16_ohm_m2": 13.3, "resistivity_times_mean_free_path_along_worst_axis_1e-16_ohm_m2": 29.6}, "structure": {"cell": {"a": 3.231, "c": 22.5}, "sites": [["Zr", "2g", 0, 0, 0.1717], ["Zr", "2g", 0, 0, 0.3239], ["Zr", "2h", 0.5, 0.5, 0.076], ["Zr", "2h", 0.5, 0.5, 0.4202], ["Cu", "1a", 0, 0, 0], ["Cu", "2h", 0.5, 0.5, 0.2477], ["Zn", "1b", 0, 0, 0.5]], "relaxed_in": "r²SCAN", "starting_structure": "a guess, made by putting other elements into another crystal's structure, and relaxing or resizing it with learned potentials"}, "ground_state": {"method": "r²SCAN", "program": "dft", "energy_above_hull_meV_per_atom": 6, "magnetic_order": "none"}, "notes_on_the_results": {"notes": ["The plasma frequency is 3.72 eV in the ab plane and 2.70 along c, with a root mean square of 3.41. On their own k-mesh, these sums have 0.68 states per eV and atom at the Fermi level.", "The resistivity times λ is 13.3 × 10⁻¹⁶ Ω m² in the ab plane and 29.6 along c, with a harmonic mean of 16.3."]}, "run_times": {"this_property": ["r²SCAN single point with band energies (12 atoms, 196 k-points, bands at 55 k-points): 22 s on 4 vCPUs (AMD EPYC).", "r²SCAN single point with band energies, 6 runs (12 atoms, 196 k-points): from 11 s (bands at 102 k-points) to 26 s (bands at 320 k-points) on 16 vCPUs (AMD EPYC), summing to 2.1 min.", "BoltzTraP2, band interpolation and Boltzmann transport, 4 runs (12 atoms, 10 bands): from 4 s (55 irreducible k-points) to 8 s (583 irreducible k-points) on 4 vCPUs (Intel Xeon), summing to 24 s.", "Together these used 37 vCPU-minutes."]}}